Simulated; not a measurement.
{"series": "The (101) films of Al3Ti (D022) with both faces ending in Al that, as cut, lies 0.87 Å above the next layer, of Al", "what_changes": "the thickness", "about": "These values are gathered from the members' own records, and the series may have further members that aren't given here. A pair of members is compared in the methods that have both. The methods disagree on it if two put it in opposite orders, each by more than any stated margin, and it's otherwise too close to tell if one is within that margin. Signs are counted likewise. A percentage is null where the mean size is within the margin. Agreement between methods doesn't show that they're right.", "quantities": [{"quantity": "the ballistic conductance per area along [010], in 1/(fΩ m²)", "methods_and_checks": ["Plane-wave DFT in VASP, for perfect, free-standing cuts through the crystal, relaxed in r²SCAN in their shortest repeat, and scaled to each other method's lattice. Sizes are nominal. The ballistic conductance counts the open channels at 300 K, and isn't a resistivity. It hasn't been checked against measurements."], "members": [{"member": "0.44 nm, of Al4Ti", "note": "It has moments in r²SCAN, unlike the bulk in these runs. r²SCAN tends to overestimate a metal's moments, so they may be too large or spurious. The methods differ by over half on the largest moment, which is part of their spread.", "r²SCAN": 0.457, "PBEsol": 0.784, "RPBE": 0.575}, {"member": "0.79 nm, of Al7Ti2", "r²SCAN": 0.413, "PBEsol": 0.41, "RPBE": 0.386}, {"member": "1.13 nm, of Al10Ti3", "r²SCAN": 0.427, "PBEsol": 0.408, "RPBE": 0.405}, {"member": "1.83 nm, of Al16Ti5", "r²SCAN": 0.427, "PBEsol": 0.424, "RPBE": 0.416}, {"member": "2.88 nm, of Al25Ti8", "r²SCAN": 0.445, "PBEsol": 0.446, "RPBE": 0.435}], "agreement": {"margin": 0.02, "all methods": {"on_each_member's_sign": {"agree": 5, "disagree": 0}, "on_each_pair's_order": {"agree": 4, "disagree": 0, "too_close_to_tell": 6}}, "PBEsol against r²SCAN": {"on_each_member's_sign": {"agree": 5, "disagree": 0}, "on_each_pair's_order": {"agree": 4, "disagree": 0, "too_close_to_tell": 6}, "mean_difference": 0.0606, "mean_absolute_difference_as_percent_of_the_mean_size": 16.3, "mean_absolute_difference_in_changes_between_members_as_percent_of_their_mean_size": 656.6}, "RPBE against r²SCAN": {"on_each_member's_sign": {"agree": 5, "disagree": 0}, "on_each_pair's_order": {"agree": 4, "disagree": 0, "too_close_to_tell": 6}, "mean_difference": 0.0096, "mean_absolute_difference_as_percent_of_the_mean_size": 8.7, "mean_absolute_difference_in_changes_between_members_as_percent_of_their_mean_size": 284.9}}}, {"quantity": "the ballistic conductance per area along [1-1-1], in 1/(fΩ m²)", "methods_and_checks": ["Plane-wave DFT in VASP, for perfect, free-standing cuts through the crystal, relaxed in r²SCAN in their shortest repeat, and scaled to each other method's lattice. Sizes are nominal. The ballistic conductance counts the open channels at 300 K, and isn't a resistivity. It hasn't been checked against measurements."], "members": [{"member": "0.44 nm, of Al4Ti", "note": "It has moments in r²SCAN, unlike the bulk in these runs. r²SCAN tends to overestimate a metal's moments, so they may be too large or spurious. The methods differ by over half on the largest moment, which is part of their spread.", "r²SCAN": 0.457, "PBEsol": 0.575, "RPBE": 0.526}, {"member": "0.79 nm, of Al7Ti2", "r²SCAN": 0.391, "PBEsol": 0.392, "RPBE": 0.372}, {"member": "1.13 nm, of Al10Ti3", "r²SCAN": 0.369, "PBEsol": 0.366, "RPBE": 0.357}, {"member": "1.83 nm, of Al16Ti5", "r²SCAN": 0.396, "PBEsol": 0.393, "RPBE": 0.387}, {"member": "2.88 nm, of Al25Ti8", "r²SCAN": 0.413, "PBEsol": 0.415, "RPBE": 0.406}], "agreement": {"margin": 0.02, "all methods": {"on_each_member's_sign": {"agree": 5, "disagree": 0}, "on_each_pair's_order": {"agree": 7, "disagree": 0, "too_close_to_tell": 3}}, "PBEsol against r²SCAN": {"on_each_member's_sign": {"agree": 5, "disagree": 0}, "on_each_pair's_order": {"agree": 8, "disagree": 0, "too_close_to_tell": 2}, "mean_difference": 0.023, "mean_absolute_difference_as_percent_of_the_mean_size": 6.3, "mean_absolute_difference_in_changes_between_members_as_percent_of_their_mean_size": 124.7}, "RPBE against r²SCAN": {"on_each_member's_sign": {"agree": 5, "disagree": 0}, "on_each_pair's_order": {"agree": 7, "disagree": 0, "too_close_to_tell": 3}, "mean_difference": 0.0044, "mean_absolute_difference_as_percent_of_the_mean_size": 5.7, "mean_absolute_difference_in_changes_between_members_as_percent_of_their_mean_size": 91.4}}}, {"quantity": "the excess energy over the bulk and any surplus element, for the nominal surface, as a mean of both faces, in J/m²", "methods_and_checks": ["Plane-wave DFT in VASP, for perfect, free-standing cuts through the crystal, relaxed in r²SCAN in their shortest repeat, and scaled to each other method's lattice. Sizes are nominal. The ballistic conductance counts the open channels at 300 K, and isn't a resistivity. It hasn't been checked against measurements."], "members": [{"member": "0.44 nm, of Al4Ti", "note": "It has moments in r²SCAN, unlike the bulk in these runs. r²SCAN tends to overestimate a metal's moments, so they may be too large or spurious. The methods differ by over half on the largest moment, which is part of their spread.", "r²SCAN": 1.68, "PBEsol": 1.73, "RPBE": 1.45}, {"member": "0.79 nm, of Al7Ti2", "r²SCAN": 1.66, "PBEsol": 1.71, "RPBE": 1.43}, {"member": "1.13 nm, of Al10Ti3", "r²SCAN": 1.65, "PBEsol": 1.7, "RPBE": 1.42}, {"member": "1.83 nm, of Al16Ti5", "r²SCAN": 1.65, "PBEsol": 1.7, "RPBE": 1.42}, {"member": "2.88 nm, of Al25Ti8", "r²SCAN": 1.65, "PBEsol": 1.69, "RPBE": 1.42}], "agreement": {"margin": 0.03, "all methods": {"on_each_member's_sign": {"agree": 5, "disagree": 0}, "on_each_pair's_order": {"agree": 0, "disagree": 0, "too_close_to_tell": 10}}, "PBEsol against r²SCAN": {"on_each_member's_sign": {"agree": 5, "disagree": 0}, "on_each_pair's_order": {"agree": 0, "disagree": 0, "too_close_to_tell": 10}, "mean_difference": 0.048, "mean_absolute_difference_as_percent_of_the_mean_size": 2.9, "mean_absolute_difference_in_changes_between_members_as_percent_of_their_mean_size": null}, "RPBE against r²SCAN": {"on_each_member's_sign": {"agree": 5, "disagree": 0}, "on_each_pair's_order": {"agree": 0, "disagree": 0, "too_close_to_tell": 10}, "mean_difference": -0.23, "mean_absolute_difference_as_percent_of_the_mean_size": 13.9, "mean_absolute_difference_in_changes_between_members_as_percent_of_their_mean_size": null}}}]}